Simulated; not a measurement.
{"property": "segregation of a dopant, solute or vacancy to a planar fault", "host": "InN", "host_structure": "wurtzite", "fault": "inversion domain boundary of the type IDB* on (1 0 -1 0)", "guest": "B on a site of In, neutral", "series": ["Guests on sites of In at the inversion domain boundary of the type IDB* on (1 0 -1 0) in wurtzite InN"], "definition": "A segregation energy is that of the cell with the guest at a site, less that with it at the reference, 8.2 Å from the fault's middle. A negative one means that the fault binds the guest. The two elements change places across the boundary, and one side is shifted by c/2, so that as built no like atoms bond. The record is for this charge alone, which needn't be the stable one.", "method": "r²SCAN, with plane waves and PAW, in a fixed periodic cell of 288 sites, in which the faults lie 18 Å apart and the guest 10.6 Å from its images. The learned potential PET-MAD, which knows no charge, relaxed 24 starts, with the guest or its neighbours pushed off each site. r²SCAN relaxed every atom, from each ideal site and from a form off it, and from six pushes of the guest or a neighbour, shaken and without symmetry. The plane waves faded out smoothly about a cutoff of 510 eV, with Gaussian smearing of 0.01 eV, and energies are taken to zero width. The k-mesh was 2×2×1, shifted off Γ. The DFT code's search for lower electronic states ran on each final structure, and included magnetic ones. HSE06 and PBEsol repeated the main sites as single points on r²SCAN's structures, at 480 and 480 eV. The structures were scaled by 0.998 for PBEsol, which brings the pure host to that functional's own volume. There is no spin–orbit coupling, and no vibration or temperature. Neighbours are listed out to 2.64 Å, or to 1.22 times the nearest one's distance if that is more. Each site was also relaxed with each of its four neighbours pushed away in turn.", "known_errors": "No segregation energy has been checked against a measurement. Wider or longer cells moved ten guests' energies by 0.003 eV (3%) on average, and at most by 0.019. A search with about three times the starts, and harder shakes, changed one of 32 cases drawn at random by over 0.01 eV: an interstitial H, by 0.08. None of those guests had a lone pair.", "doubts": ["Some of these results are doubtful; see the notes after them."], "sites": [{"height_ang": -1.08, "r2SCAN": {"without_the_guest": {"neighbours_ang": "2 N at 2.145, 1 N at 2.161, 1 N at 2.207", "bader_charge_e": 1.55}, "neighbours_ang": "1 N at 1.534, 2 N at 1.545", "move_off_the_site_ang": 0.4, "bader_charge_e": 2.22, "gap_on_a_mesh_that_misses_the_band_edges_eV": 1.31}}, {"height_ang": -2.07, "r2SCAN": {"without_the_guest": {"neighbours_ang": "2 N at 2.141, 2 N at 2.167", "bader_charge_e": 1.56}, "neighbours_ang": "1 N at 1.668, 2 N at 1.678, 1 N at 1.689", "move_off_the_site_ang": 0.01, "bader_charge_e": 2.16, "gap_on_a_mesh_that_misses_the_band_edges_eV": 1.32}}, {"height_ang": -4.13, "r2SCAN": {"without_the_guest": {"neighbours_ang": "2 N at 2.159, 2 N at 2.167", "bader_charge_e": 1.55}, "neighbours_ang": "1 N at 1.537, 1 N at 1.542, 1 N at 1.548", "move_off_the_site_ang": 0.56, "bader_charge_e": 2.23, "gap_on_a_mesh_that_misses_the_band_edges_eV": 1.11}}, {"height_ang": -5.15, "r2SCAN": {"without_the_guest": {"neighbours_ang": "3 N at 2.161, 1 N at 2.171", "bader_charge_e": 1.55}, "neighbours_ang": "1 N at 1.536, 1 N at 1.543, 1 N at 1.549", "move_off_the_site_ang": 0.56, "bader_charge_e": 2.22, "gap_on_a_mesh_that_misses_the_band_edges_eV": 1.07}}, {"height_ang": -7.2, "r2SCAN": {"without_the_guest": {"neighbours_ang": "3 N at 2.162, 1 N at 2.170", "bader_charge_e": 1.55}, "neighbours_ang": "1 N at 1.538, 2 N at 1.545", "move_off_the_site_ang": 0.57, "bader_charge_e": 2.22, "gap_on_a_mesh_that_misses_the_band_edges_eV": 1.1}}, {"height_ang": -8.22, "role": "the reference", "stands_at_eV": 0.0, "r2SCAN": {"without_the_guest": {"neighbours_ang": "3 N at 2.161, 1 N at 2.171", "bader_charge_e": 1.55}, "neighbours_ang": "1 N at 1.538, 2 N at 1.545", "move_off_the_site_ang": 0.56, "bader_charge_e": 2.23, "gap_on_a_mesh_that_misses_the_band_edges_eV": 1.09}}], "relaxation_volume_at_the_reference_from_the_cell's_pressure_r2SCAN_ang3": -19.1, "clean_fault_r2SCAN": {"energy_mJ_per_m2": 209, "expansion_along_the_normal_ang": 0.058, "volume_for_each_site_ang3": 15.64}, "perfect_crystal_r2SCAN": {"space_group": "P6_3mc (186)", "unstrained_cell_to_which_the_indices_refer": {"a_ang": 3.548, "b_ang": 3.548, "c_ang": 5.722, "alpha": 90.0, "beta": 90.0, "gamma": 120.0}, "bulk_modulus_at_fixed_shape_and_sites_GPa": 140, "unstrained_gap_eV": 0.08}, "structures_r2SCAN": {"about": "The atoms are those nearest the guest, in Å from it, with z along the fault's normal.", "cell_ang": [[10.643, 0.0, 0.0], [0.0, 11.444, 0.0], [0.0, 0.0, 36.984]], "at_a_height_of_-1.08_ang": ["B 0.000 0.000 0.000", "N 0.000 -0.282 1.508", "N -1.327 0.193 -0.767", "N 1.327 0.193 -0.767", "In -1.682 2.445 -0.966", "In 1.681 2.446 -0.966", "In -0.001 -2.551 1.900", "N 0.000 3.324 -0.053", "In -1.709 0.279 2.912", "In 1.708 0.279 2.912", "In -1.677 -0.438 -2.946", "In 1.677 -0.438 -2.946", "N 0.000 -3.441 0.029", "In 3.430 -0.368 -0.046", "In -3.430 -0.368 -0.046", "In 0.000 3.209 2.075", "In -1.805 -3.347 -1.049", "In 1.804 -3.346 -1.049"], "at_the_reference": ["B 0.000 0.000 0.000", "N -0.988 0.679 0.963", "N 0.322 0.669 -1.353", "N 0.310 -1.505 0.181", "N 2.311 0.891 1.306", "In -3.046 0.171 0.223", "In -1.364 0.152 -2.745", "In -1.316 -2.589 1.247", "In 0.405 -2.605 -1.751", "In 0.432 2.922 -1.652", "In 2.147 0.155 -2.612", "In -1.209 2.937 1.214", "In -1.171 0.182 3.189", "In 2.143 -2.431 1.233", "N -3.122 -1.987 0.244", "N -1.367 -2.004 -2.809", "N -3.141 0.882 -1.799", "N 0.525 3.783 0.298", "In 2.281 2.998 1.303"]}, "notes_on_the_results": {"doubts": ["The guest or a neighbour lies off its site at the reference, and some sites have another form or direction, which feels its images differently. In five such cases, the DFT code's r²SCAN energies in a cell with twice the sites differed by 0.01 to 0.04 eV (2 to 28%) at the main site, and by up to 0.09 eV at others."]}, "run_times": ["r²SCAN relaxation of the perfect crystal, in the DFT code (4 atoms): 14 s on 8 vCPUs (AMD EPYC).", "a search of a boundary's structures on the learned potential PET-MAD (48 atoms): 53 s on 16 vCPUs (AMD EPYC).", "r²SCAN relaxation of a fault, with single points of it and of the perfect crystal, in the DFT code (48 atoms): 321 s on 16 vCPUs (AMD EPYC).", "a search of a guest's sites and forms on the learned potential PET-MAD (288 atoms): 221 s on 16 vCPUs (AMD EPYC).", "r²SCAN runs of the wide cell without a guest, in the DFT code, 2 runs (288 atoms): 32 to 540 s each on 16 vCPUs (Intel Xeon).", "r²SCAN relaxation and single point of a guest at one site, in the DFT code, 50 runs (288 atoms): 29 to 44 s each on one H100.", "r²SCAN relaxation and single point of a guest at one site, in the DFT code, 22 runs (288 atoms): 661 to 2,386 s each on 16 vCPUs (AMD EPYC, AMD EPYC 9755, Intel Xeon).", "HSE06 single points on r²SCAN's structures, in the DFT code (288 atoms): 167 s on one H100.", "PBEsol search for the perfect crystal's volume, in the DFT code (4 atoms): 5 s on 8 vCPUs (AMD EPYC).", "PBEsol single points on r²SCAN's structures, in the DFT code (288 atoms): 1,515 s on 16 vCPUs (AMD EPYC 9755).", "PBEsol single points on r²SCAN's structures, in the DFT code, 2 runs (288 atoms): 16 to 17 s each on one H100."]}